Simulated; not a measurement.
{"subject": "a clean grain boundary", "material": "NiSi2 (fluorite)", "boundary": "Σ29 (520)[001] symmetric tilt boundary", "method": "Plane-wave PAW DFT in our DFT code, at 0 K, without vibrations or spin–orbit coupling. The cell is a periodic bicrystal of 144 atoms, with two equivalent boundaries about 12 Å apart. r²SCAN relaxed its atoms (to 0.01 eV/Å, from a shaken start in place of the program's test for saddles) and its third vector, with the other two held at r²SCAN's bulk lattice. The boundary's energy is the bicrystal's excess over the perfect crystal, on the same k-points in the plane. The work of separation is the energy to part one boundary into two faces in the same repeat, so it has no plastic work and no larger reconstruction. The faces are as the cut leaves them, and may keep part of the boundary. r²SCAN relaxed the faces on a coarser mesh, and their energy is on the bicrystal's. The values in PBEsol and RPBE are single points on r²SCAN's structures, scaled evenly to each method's own bulk volume. The bicrystal's mesh has 48 k-points, a Gaussian smearing of 0.15 eV is extrapolated to none, and the smooth cutoff's middle is 480 eV in r²SCAN, 450 eV in PBEsol and 450 eV in RPBE. The search for lower electronic states was on for these energies.", "search": "Potentials only proposed the structures. 9,212 trials, many with annealing, varied the grains' slide and the boundary's number of atoms, in one coincidence cell alone, at the crystal's own composition. Most ran on the learned potential NEP89, and the learned potential PET-MAD ranked the best. The first two searches, which were independent, did not end on the same energy. r²SCAN relaxed 3 candidates, and this is the lowest that ended soundly, or the simplest within 0.003 J/m² plus 0.7% of it. The cut is the weakest that the potential found among 122 flat and wavy ones, with the two weakest compared in r²SCAN.", "lab_check": "Our energies of conducting compounds' boundaries have no lab check, as we found no usable measurement.", "our_tests": "These are of samples from all our crystals. Of 62 boundaries searched again, about three times as long and from other seeds, 4 fell by 3 to 5% in energy and no other by over 1%. In 30, grains 1.7 times as thick changed the energy by 1.3% on average (at most 6.5%), and the excess volume by 0.03 Å (10% of its mean). Relaxing 13 again, with no symmetry and the program's own tolerances and test for saddles, left 12 within 0.5%, while one grain of the other transformed. On six, VASP's r²SCAN was within 3% of our DFT code's in the work of separation, and in the energy within 4%, or 0.003 J/m² for a twin of 0.02.", "doubts": ["Its work of separation is an upper bound, as a larger repeat or a further search may find a weaker cut.", "Some of these results are doubtful; see the notes after them."], "geometry": {"relation": "The upper grain is the lower one turned by 180° about the boundary's normal.", "disorientation_deg": 43.6, "lower_grain's_directions": {"x": "[001]", "y": "[2-50]"}, "r²SCAN_lattice_constants_A": [5.386, 5.386, 5.386], "in_series": ["symmetric tilt about [001], at 43.6° (the tilt angle, which is 0° on (100))"]}, "boundary_energy_J_m2": {"r²SCAN": 1.045, "PBEsol": 1.043, "RPBE": 0.87}, "r²SCAN_form": {"about": "A bond joins unlike atoms within 2.92 Å, so any between like atoms go uncounted. An atom is disturbed if its nearest shells, of twelve or more atoms, lie, as a root mean square, over a tenth of the shortest bond from their places in either grain. A hole's radius is the distance from its middle to the nearest nucleus. Counts are for one boundary.", "excess_volume_A3_per_A2": 0.4, "repeat_in_coincidence_cells": 1, "repeat's_area_A2": 78.1, "the_boundary's_plane_is": "no mirror or glide plane", "disturbed_atoms_per_nm2": 56.3, "net_bonds_missing_per_nm2": 14.1, "bonds_cut_in_separation_per_nm2": 15.4, "shortest_distances_A": {"bicrystal": {"Ni–Ni": 2.44, "Ni–Si": 2.19, "Si–Si": 2.38}, "bulk": {"Ni–Ni": 3.81, "Ni–Si": 2.33, "Si–Si": 2.69}}, "roomiest_hole's_radius_A": {"bicrystal": 2.59, "bulk": 2.33}}, "r²SCAN_sites": {"about": "The 12 most disturbed of the boundary's unlike sites, and then the bulk's.", "columns": ["element", "height_over_the_boundary_A", "in_each_repeat", "bonds", "shortest_bond_A", "mean_bond_A", "voronoi_volume_A3", "bader_charge_e"], "rows": [["Ni", 0.54, 1, 5, 2.27, 2.36, 13.0, -0.34], ["Si", 0.39, 1, 1, 2.19, 2.19, 16.5, 0.2], ["Ni", -0.7, 1, 7, 2.28, 2.37, 13.3, -0.55], ["Ni", -0.72, 1, 6, 2.2, 2.23, 12.8, -1.12], ["Ni", 1.14, 1, 7, 2.24, 2.32, 11.3, -0.79], ["Si", -0.82, 1, 3, 2.25, 2.3, 15.6, 0.36], ["Si", 0.56, 1, 4, 2.26, 2.38, 13.7, 0.35], ["Si", -0.75, 1, 4, 2.3, 2.36, 15.3, 0.34], ["Si", -0.94, 1, 4, 2.28, 2.4, 15.9, 0.4], ["Si", -0.91, 1, 4, 2.28, 2.4, 16.1, 0.4], ["Ni", 1.28, 1, 8, 2.29, 2.41, 12.8, -0.57], ["Si", 1.27, 1, 3, 2.33, 2.34, 14.7, 0.27], ["Ni", "bulk", null, 8, 2.33, 2.33, 11.0, -0.98], ["Si", "bulk", null, 4, 2.33, 2.33, 14.0, 0.49]]}, "r²SCAN_other_forms": [{"repeat_in_coincidence_cells": 1, "boundary_energy_J_m2": 1.047, "excess_volume_A3_per_A2": 0.37}, {"repeat_in_coincidence_cells": 1, "boundary_energy_J_m2": 1.065, "excess_volume_A3_per_A2": 0.37}], "r²SCAN_structure": {"about": "The relaxed bicrystal, in Cartesian Å. One boundary lies at z = 12.40, and the other at about 0.", "cell": [[5.386, 0.0, 0.0], [-2.693, 14.503, 0.0], [0.0, 0.0, 24.801]], "atoms": ["Si 4.12 5.67 0.39", "Ni 0.06 9.75 0.54", "Si 2.52 9.72 0.56", "Si 2.56 1.17 0.85", "Si 0.16 1.17 0.86", "Ni 1.43 11.72 1.14", "Si 0.03 7.53 1.22", "Si 2.57 7.29 1.27", "Ni 1.36 3.19 1.28", "Si -0.09 13.29 1.81", "Si 2.83 13.32 1.82", "Si 2.63 4.87 2.20", "Si 0.01 4.83 2.21", "Ni -1.54 8.99 2.23", "Ni 4.04 0.56 2.57", "Si -0.03 10.73 2.75", "Si 2.63 10.82 2.93", "Ni 1.26 6.59 3.07", "Si -0.02 2.40 3.10", "Si 2.67 2.37 3.12", "Ni -1.34 12.51 3.67", "Si -0.10 8.29 3.87", "Si 2.60 8.28 3.92", "Ni 3.99 4.10 3.95", "Si 0.00 14.27 4.28", "Si 2.66 14.25 4.28", "Ni 1.26 10.02 4.65", "Si 2.65 5.83 4.76", "Si -0.08 5.83 4.77", "Ni 1.31 1.59 4.85", "Si 2.66 11.74 5.37", "Si -0.06 11.74 5.38", "Si -0.03 3.31 5.65", "Si 2.63 3.32 5.65", "Ni 3.98 7.51 5.65", "Ni 1.32 13.49 6.05", "Si 2.61 9.24 6.40", "Si -0.05 9.24 6.41", "Ni 1.30 5.06 6.46", "Si 2.65 0.78 6.63", "Si -0.03 0.78 6.63", "Ni -1.41 10.95 7.13", "Ni 3.99 2.52 7.33", "Si 2.62 6.78 7.37", "Si -0.04 6.77 7.37", "Si -0.03 12.71 7.80", "Si 2.63 12.72 7.82", "Si -0.08 4.25 8.12", "Si 2.68 4.26 8.14", "Ni 1.29 8.49 8.18", "Ni -1.38 14.50 8.31", "Si -0.08 10.23 8.94", "Si 2.66 10.22 8.95", "Ni 3.98 5.97 9.04", "Si -0.03 1.71 9.06", "Si 2.64 1.72 9.08", "Ni 1.29 12.00 9.56", "Ni 1.30 3.43 9.73", "Si 2.61 7.71 10.04", "Si -0.03 7.72 10.04", "Si -0.02 13.85 10.17", "Si 2.64 13.84 10.17", "Si -0.04 5.07 10.60", "Si 2.64 5.09 10.70", "Ni -1.39 9.51 10.71", "Ni 4.00 1.15 10.76", "Si 2.56 11.23 11.46", "Si 0.06 11.21 11.49", "Si 0.07 2.65 11.58", "Si 2.63 2.77 11.65", "Ni -1.37 12.97 11.68", "Ni 1.25 6.60 11.70", "Si -1.42 8.84 12.79", "Ni 2.63 4.76 12.94", "Si 0.18 4.78 12.96", "Si 0.13 13.33 13.25", "Si 2.53 13.33 13.26", "Ni 1.26 2.78 13.54", "Si 2.66 6.97 13.62", "Si 0.13 7.21 13.67", "Ni 1.33 11.31 13.68", "Si 2.78 1.21 14.21", "Si -0.14 1.18 14.22", "Si 0.06 9.63 14.60", "Si 2.68 9.68 14.61", "Ni 4.23 5.51 14.63", "Ni -1.34 13.94 14.97", "Si 2.73 3.77 15.15", "Si 0.06 3.68 15.33", "Ni 1.43 7.91 15.47", "Si 2.71 12.11 15.50", "Si 0.02 12.13 15.52", "Ni 4.03 2.00 16.07", "Si 2.79 6.21 16.27", "Si 0.09 6.23 16.32", "Ni -1.29 10.40 16.35", "Si 2.69 0.23 16.68", "Si 0.03 0.25 16.68", "Ni 1.43 4.49 17.05", "Si 0.05 8.67 17.16", "Si 2.77 8.67 17.17", "Ni 1.39 12.91 17.25", "Si 0.03 2.77 17.77", "Si 2.75 2.77 17.78", "Si 2.73 11.19 18.05", "Si 0.06 11.19 18.05", "Ni -1.29 6.99 18.05", "Ni 1.37 1.01 18.45", "Si 0.08 5.26 18.80", "Si 2.74 5.26 18.81", "Ni 1.40 9.44 18.86", "Si 0.05 13.73 19.03", "Si 2.72 13.72 19.03", "Ni 4.11 3.55 19.53", "Ni -1.30 11.98 19.74", "Si 2.73 7.73 19.77", "Si 0.07 7.73 19.77", "Si 2.73 1.80 20.20", "Si 0.06 1.79 20.22", "Si 2.77 10.25 20.52", "Si 0.02 10.24 20.54", "Ni 1.40 6.02 20.58", "Ni 4.07 0.01 20.71", "Si 2.77 4.27 21.34", "Si 0.03 4.28 21.35", "Ni -1.29 8.54 21.44", "Si 2.72 12.79 21.46", "Si 0.06 12.78 21.48", "Ni 1.40 2.51 21.96", "Ni 1.39 11.07 22.13", "Si 0.09 6.80 22.44", "Si 2.72 6.79 22.44", "Si 2.72 0.65 22.57", "Si 0.06 0.66 22.57", "Si 2.73 9.43 23.00", "Si 0.05 9.41 23.10", "Ni 4.09 4.99 23.11", "Ni -1.31 13.35 23.16", "Si 0.14 3.28 23.86", "Si 2.63 3.29 23.89", "Si 2.62 11.85 23.98", "Si 0.06 11.73 24.05", "Ni 4.07 1.53 24.08", "Ni 1.45 7.90 24.10"]}, "notes_on_the_results": {"doubts": ["Few or none of the search's random starts led straight to this form, so a lower one may well exist.", "The grains are distorted even in their middles (an atom's neighbours lie up to 0.14 Å from their places), so the two boundaries interact. ", "Its other forms may differ from it only in their grains' thickness."]}, "run_times": ["search for the boundary's low forms, on the learned potential NEP89 (in LAMMPS) and the learned potential PET-MAD, 6 runs: 1,245 to 2,029 s each on 16 vCPUs (AMD EPYC).", "r²SCAN relaxation of the bulk, in our DFT code (3 atoms): 19 s on 16 vCPUs (AMD EPYC).", "r²SCAN relaxation of one form of the boundary, with single points of it and of the perfect crystal, in our DFT code, 3 runs (144 to 150 atoms): 416 to 534 s each on 32 vCPUs (AMD EPYC, Intel Xeon).", "r²SCAN single points of the bicrystal and the perfect crystal, in our DFT code, 3 runs (144 to 150 atoms): 835 to 1,763 s each on 32 vCPUs (AMD EPYC, Intel Xeon).", "search for the weakest cut, on the learned potential PET-MAD (144 atoms): 148 s on 16 vCPUs (AMD EPYC).", "r²SCAN relaxation and single point of the cleaved cell, in our DFT code, 2 runs (144 atoms): 914 to 1,259 s each on 32 vCPUs (AMD EPYC, Intel Xeon).", "PBEsol relaxation of the bulk, in our DFT code (3 atoms): 17 s on 16 vCPUs (AMD EPYC).", "PBEsol single points of the bicrystal and the perfect crystal, in our DFT code (144 atoms): 387 s on 32 vCPUs (AMD EPYC).", "PBEsol single point of the cleaved cell, in our DFT code (144 atoms): 642 s on 32 vCPUs (Intel Xeon).", "RPBE relaxation of the bulk, in our DFT code (3 atoms): 24 s on 16 vCPUs (AMD EPYC).", "RPBE single points of the bicrystal and the perfect crystal, in our DFT code (144 atoms): 1,022 s on 32 vCPUs (Intel Xeon).", "RPBE single point of the cleaved cell, in our DFT code (144 atoms): 1,087 s on 32 vCPUs (Intel Xeon)."]}